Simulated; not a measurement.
{"formula": "Ca3Lu4O9", "space_group": "R3", "property": "infrared spectrum", "method": {"name": "r²SCAN, from the harmonic vibrations at Γ and the Born charges", "program": "dft", "known_error": "In our tests of r²SCAN on 200 measured infrared and Raman lines of 41 crystals, half of the frequencies were within 1.6% and nine in ten within 7%, soft ones worst, but no intensity was compared with a measurement."}, "notes": ["By symmetry, the optical modes are 15A + 15E, seen in both Raman and infrared spectra.", "Only a few kinds of bond are examined in naming a mode's motion, so it may also stretch others.", "The lines are at their harmonic, transverse frequencies. Stability away from Γ wasn't calculated. Intensities are areas, averaged over directions and for a mole of the formula as it's written. A relative one has the largest as 100. Brackets give the direction of the field that is absorbed. Only the main shares of the kinetic energy are given.", "The remaining notes are on the crystal's structure and ground state.", "The gap in r²SCAN is typically 20 to 30% too narrow, by our tests."], "structure": {"cell": {"a": 5.705, "c": 24.493}, "sites": [["Ca", "3a", 0, 0, 0], ["Ca", "3a", 0, 0, 0.1749], ["Ca", "3a", 0, 0, 0.5614], ["Lu", "3a", 0, 0, 0.3054], ["Lu", "3a", 0, 0, 0.4308], ["Lu", "3a", 0, 0, 0.7431], ["Lu", "3a", 0, 0, 0.8702], ["O", "9b", 0.0246, 0.7167, 0.3701], ["O", "9b", 0.0585, 0.3444, 0.4793], ["O", "9b", 0.0575, 0.7159, 0.919]], "relaxed_in": "r²SCAN", "starting_structure": "a guess, made by putting other elements into another crystal's structure, and relaxing or resizing it with learned potentials"}, "values": {"infrared_active_lines": 30, "strongest_line_cm-1": 360, "its_intensity_km_per_mol": 3733, "total_intensity_km_per_mol": 12052, "highest_polar_longitudinal_frequency_cm-1": 672, "lines": [{"frequency_cm-1": 83, "symmetry": "E (⊥ c)", "relative_intensity": 0, "raman_active": true, "kinetic_energy": "Lu 72%, O 16%"}, {"frequency_cm-1": 98, "symmetry": "A (∥ c)", "relative_intensity": 0, "raman_active": true, "kinetic_energy": "Lu 69%, Ca 28%"}, {"frequency_cm-1": 113, "symmetry": "E (⊥ c)", "relative_intensity": 0, "raman_active": true, "kinetic_energy": "Lu 71%, O 16%"}, {"frequency_cm-1": 146, "symmetry": "A (∥ c)", "relative_intensity": 3, "raman_active": true, "kinetic_energy": "Lu 56%, Ca 38%"}, {"frequency_cm-1": 150, "symmetry": "A (∥ c)", "relative_intensity": 0, "raman_active": true, "kinetic_energy": "Lu 54%, Ca 45%"}, {"frequency_cm-1": 152, "symmetry": "E (⊥ c)", "relative_intensity": 1, "raman_active": true, "kinetic_energy": "O 44%, Lu 37%, Ca 19%", "motion": "stretches Ca–O"}, {"frequency_cm-1": 168, "symmetry": "E (⊥ c)", "relative_intensity": 16, "raman_active": true, "kinetic_energy": "Lu 50%, O 39%", "motion": "stretches Ca–O"}, {"frequency_cm-1": 172, "symmetry": "A (∥ c)", "relative_intensity": 6, "raman_active": true, "kinetic_energy": "Ca 81%", "motion": "stretches Ca–O"}, {"frequency_cm-1": 196, "symmetry": "E (⊥ c)", "relative_intensity": 23, "raman_active": true, "kinetic_energy": "O 43%, Lu 34%, Ca 23%", "motion": "stretches Ca–O"}, {"frequency_cm-1": 198, "symmetry": "A (∥ c)", "relative_intensity": 14, "raman_active": true, "kinetic_energy": "Lu 68%, Ca 18%"}, {"frequency_cm-1": 222, "symmetry": "A (∥ c)", "relative_intensity": 17, "raman_active": true, "kinetic_energy": "Ca 36%, O 33%, Lu 31%"}, {"frequency_cm-1": 227, "symmetry": "E (⊥ c)", "relative_intensity": 3, "raman_active": true, "kinetic_energy": "Ca 49%, O 26%, Lu 25%"}, {"frequency_cm-1": 238, "symmetry": "E (⊥ c)", "relative_intensity": 2, "raman_active": true, "kinetic_energy": "Ca 46%, O 30%, Lu 24%"}, {"frequency_cm-1": 247, "symmetry": "A (∥ c)", "relative_intensity": 34, "raman_active": true, "kinetic_energy": "O 53%, Lu 25%, Ca 22%"}, {"frequency_cm-1": 277, "symmetry": "E (⊥ c)", "relative_intensity": 2, "raman_active": true, "kinetic_energy": "Ca 70%, O 29%"}, {"frequency_cm-1": 283, "symmetry": "E (⊥ c)", "relative_intensity": 18, "raman_active": true, "kinetic_energy": "O 64%, Ca 32%", "motion": "stretches Ca–O"}, {"frequency_cm-1": 299, "symmetry": "A (∥ c)", "relative_intensity": 2, "raman_active": true, "kinetic_energy": "O 96%", "motion": "stretches Ca–O"}, {"frequency_cm-1": 313, "symmetry": "A (∥ c)", "relative_intensity": 0, "raman_active": true, "kinetic_energy": "O 90%"}, {"frequency_cm-1": 360, "symmetry": "E (⊥ c)", "relative_intensity": 100, "raman_active": true, "kinetic_energy": "O 87%", "motion": "stretches Ca–O and Lu–O"}, {"frequency_cm-1": 362, "symmetry": "A (∥ c)", "relative_intensity": 0, "raman_active": true, "kinetic_energy": "O 97%", "motion": "stretches Ca–O"}, {"frequency_cm-1": 394, "symmetry": "E (⊥ c)", "relative_intensity": 1, "raman_active": true, "kinetic_energy": "O 97%", "motion": "stretches Ca–O"}, {"frequency_cm-1": 402, "symmetry": "E (⊥ c)", "relative_intensity": 11, "raman_active": true, "kinetic_energy": "O 98%", "motion": "stretches Lu–O"}, {"frequency_cm-1": 424, "symmetry": "A (∥ c)", "relative_intensity": 1, "raman_active": true, "kinetic_energy": "O 95%", "motion": "stretches Ca–O and Lu–O"}, {"frequency_cm-1": 460, "symmetry": "E (⊥ c)", "relative_intensity": 7, "raman_active": true, "kinetic_energy": "O 98%", "motion": "stretches Lu–O"}, {"frequency_cm-1": 472, "symmetry": "A (∥ c)", "relative_intensity": 17, "raman_active": true, "kinetic_energy": "O 96%", "motion": "stretches Lu–O"}, {"frequency_cm-1": 497, "symmetry": "E (⊥ c)", "relative_intensity": 20, "raman_active": true, "kinetic_energy": "O 99%", "motion": "stretches Lu–O"}, {"frequency_cm-1": 519, "symmetry": "E (⊥ c)", "relative_intensity": 7, "raman_active": true, "kinetic_energy": "O 99%", "motion": "stretches Lu–O"}, {"frequency_cm-1": 542, "symmetry": "A (∥ c)", "relative_intensity": 10, "raman_active": true, "kinetic_energy": "O 99%", "motion": "stretches Lu–O"}, {"frequency_cm-1": 612, "symmetry": "A (∥ c)", "relative_intensity": 2, "raman_active": true, "kinetic_energy": "O 96%", "motion": "stretches Lu–O"}, {"frequency_cm-1": 670, "symmetry": "A (∥ c)", "relative_intensity": 0, "raman_active": true, "kinetic_energy": "O 98%", "motion": "stretches Lu–O"}]}, "ground_state": {"method": "r²SCAN", "program": "dft", "energy_above_hull_meV_per_atom": 96, "magnetic_order": "none"}, "notes_on_the_results": {"notes": ["The Born charges, as means over directions and each element's atoms, are 2.39 for Ca, 3.57 for Lu and −2.39 for O. A line's dipole needn't follow from the mean Born charges, since their principal values run from 3.08 to 4.60 for Lu and from −3.28 to −1.66 for O."]}, "run_times": {"this_property": ["r²SCAN DFPT Γ-point phonons, permittivity and Born charges with their ground state (16 atoms, 49 k-points, further k-points of its own for the field's response): 48 s on 16 vCPUs (AMD EPYC)."]}}